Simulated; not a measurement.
{"formula": "Cs3HoSb2", "space_group": "Ibam", "property": "effective masses", "method": {"name": "r²SCAN+rVV10 without spin–orbit coupling or phonons, as the bare bands' conductivity masses, averaged over each edge's carriers at 300 K", "program": "Our DFT code and BoltzTraP2 26.3.1", "known_error": "We have no test with 4f electrons in the core, and in our tests against HSE06 with spin–orbit coupling, r²SCAN's mean masses were 8% off for the electrons of 12 semiconductors and 13% off for the holes of nine, which were mostly too light."}, "notes": ["A carrier's mass is the harmonic mean over directions.", "The distance to the next band is the least at one k-point, among the states within 0.1 eV of the edge.", "Spin–orbit coupling on its heavy atoms can change the masses markedly.", "Real 4f levels, which are left out, can lie within the gap, and then take the place of a band edge.", "The remaining notes are on the crystal's structure and ground state.", "Ho is calculated as trivalent, with its 4f electrons held in the core, so their moment and levels are left out. Its PAW file is pslibrary's, regenerated with an added f projector that was set by agreement with VASP.", "Without spin–orbit coupling, a narrow gap in r²SCAN+rVV10 of a compound of Sb, Te, Hg or Tl can be too wide as well as too narrow.", "The ground state's values with spin–orbit coupling are our DFT code's without it, plus the changes that VASP finds in r²SCAN, since our DFT code can't add it with our PAW files that hold 4f electrons in the core."], "structure": {"cell": {"a": 8.989, "b": 16.91, "c": 7.707}, "sites": [["Cs", "4a", 0, 0, 0.25], ["Cs", "8j", 0.2291, 0.319, 0], ["Ho", "4b", 0.5, 0, 0.25], ["Sb", "8j", 0.1842, 0.5967, 0]], "relaxed_in": "r²SCAN+rVV10", "starting_structure": "a guess, made by putting other elements into another crystal's structure, and relaxing or resizing it with learned potentials"}, "values": {"electron_mass_mₑ": 0.53, "electron_masses_by_direction_mₑ": {"along a": 0.41, "along b": 0.58, "along c": 0.64}, "electron_density_of_states_mass_mₑ": 0.49, "effective_density_of_conduction_states_at_300_K_per_cm3": 8.6e+18, "conduction_bottom_at": "Γ", "distance_to_the_next_conduction_band_eV": 0.27, "hole_mass_mₑ": 0.73, "hole_masses_by_direction_mₑ": {"along c": 0.44, "along a": 0.59, "along b": 7.0}, "hole_density_of_states_mass_mₑ": 1.1, "effective_density_of_valence_states_at_300_K_per_cm3": 2.9e+19, "valence_top_at": "Γ", "distance_to_the_next_valence_band_eV": 0.22}, "ground_state": {"method": "r²SCAN+rVV10", "program": "our DFT code", "energy_above_hull_meV_per_atom": 19, "magnetic_order_without_4f_moments": "none"}, "run_times": {"this_property": ["Our DFT code, r²SCAN+rVV10 single point with band energies, 6 runs (12 atoms, 16 k-points): from 9 s (bands at 22 k-points) to 42 s (bands at 320 k-points) on 16 vCPUs (Intel Xeon), summing to 2.5 min.", "BoltzTraP2, band interpolation and Boltzmann transport (12 atoms, 5 bands, 280 irreducible k-points): 9 s on 4 vCPUs (AMD EPYC).", "Together these used 41 vCPU-minutes."]}}